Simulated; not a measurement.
{"series": "Thermal ALD on CoSi(100) from Co(iPr-amd)2", "what_changes": "the co-reactant", "about": "These values are gathered from the members' own records, and the series may have further members that aren't given here. A pair of members is compared in the methods that have both. The methods disagree on it if two put it in opposite orders, each by more than any stated margin, and it's otherwise too close to tell if one is within that margin. Signs are counted likewise. A percentage is null where the mean size is within the margin. Agreement between methods doesn't show that they're right.", "quantities": [{"quantity": "the lowest temperature at which the film grows, limited or not, in K", "methods_and_checks": ["Our own mean-field simulations of thermal ALD on one face of the film, every 25 °C from 50 to 650 °C, with rate constants from plane-wave DFT: rev-vdW-DF2's structures and vibrations, and each functional's single points. Doses are 10 Pa of the precursor for 2 s and 100 Pa of each co-reactant for 10 s. optB88-vdW is close kin to rev-vdW-DF2, and RPBE has no dispersion, which can give a molecule a false barrier to landing. The model has only the film's own surface and buries free carbon only where a quantity says so, so it can miss the decomposition that ends a real window. It assumes that by-products never return, so that an uphill cycle can run, that a dose of Si or B limits itself, and that just one layer of a compound film can react in a cycle, and mixes freely. It also assumes that H and a co-reactant's own species don't crowd the precursor's, though in DFT's layers they do. Many windows rest on that, so a note gives rev-vdW-DF2's value with shared crowding where it differs. Each cycle has its own list of steps, whose choice can change a carbon-bearing precursor's growth hundreds of times, and decide whether there is any. A full layer can jam, since a step's products need their whole size in it, which can give a false lack of growth. Growth can be very sensitive to those sizes: making one residue 7% smaller cut one cycle's a hundredfold, and giving fragments that differ only in H their own sizes, in place of one, moved some onsets by over 200 K, in several functionals alike. Growth counts as the film's where it's near its composition, the precursor doesn't go on depositing with its residues, and no one foreign solid stays favoured, with over one atom a nm² of its foreign elements on the face, through all the doses (in unlimited growth, the precursor's) of the last cycle, or of most of the last ones where they swing. One usually is after some dose, so a real film may be impure. Growth doesn't count as self-limited where a longer dose of the precursor, or of a co-reactant with Al or Zn, was found to raise the deposit steeply, to several layers. All four functionals put every checked deposition from a halide, a carbonyl or RuO4 too far uphill, by about half of its enthalpy's mean size, so a lack of growth, or etching, may be false even where they agree. This model missed our pass mark against published processes (70% of each outcome right, and temperatures within 50 K, better than guessing their median and 75% in order). So did an earlier version, whose cases guided its changes. It ran at its own doses, on flat faces, and is fitted to no case, but wasn't built blind to any. Growth counted, self-limited or not, at any temperature that the paper tried, unless one foreign solid stayed favoured. The figures are rev-vdW-DF2's. Its new cases are too few for a pass. Of 6 processes that grew the metal, it grew it in 3, but all of those are just old cases with one more dose. In 6 that grew an oxide or a nitride, it grew no metal, but nothing else either. For 7 precursors, its temperatures of decomposition were a mean 219 K from the published ones (42% of the absolute temperature; +162 K with its sign), or 120 K (23%; +40 K) if their carbon can become graphite, against 85 K for guessing their median. Many of the published ones are only upper bounds, and one is disputed. On the old cases, which are no test of the changes, it grew the metal in 19 of the 24 that did (RPBE in 4, and rev-vdW-DF2 in 2 if every adsorbate crowds every other), and wrongly in 3 of the 11 that didn't. It was off by 78 K (16%; +58 K) in 18 lowest reported temperatures of growth, against 47 K for guessing, and by 267 K (50%; +255 K) in 8 of decomposition, or 126 K (24%; +37 K) with graphite, against 86 K. Temperatures outside 50 to 650 °C count as those ends, and without graphite 9 of the 15 precursors didn't decompose below 650 °C. Most of the processes that grew the metal burn the ligands of Ru, Rh or Ir, and none confirms the model's growth from a chloride, or of a silicide or an aluminide. The model also missed our pass mark on published processes for Co, Cu, Ni, Pt, W and four nitrides, with no silicide or aluminide among them. They were listed beforehand, but the model was then changed after runs on closely related cycles, and a few weren't calculated. In rev-vdW-DF2 it grew the metal in 13 of 15 that did (7 if every adsorbate crowds every other, and 4 in RPBE), though two of those were only a Cu precursor's own decomposition. The count stayed at 13 until more of nitrogen's steps were added, which made it 14, but that came after these results had been seen, so the gain is no test. It grew the metal in just 2 of 12 more that had been set aside as poorer tests. It grew a conducting nitride in 2 of 10 that did, and only from 450 °C. Of 28 that gave an oxide, another nitride or nothing, it wrongly grew the conductor in 11 (4 with that crowding), and nothing in 14. With O₂ or O₃ as the only co-reactant, all 12 processes of Co, Cu, Ni and W really gave oxides, but it gave the metal in 7. It was off by a mean 122 K (23% of the absolute temperature; +89 K with its sign) in 11 lowest reported temperatures of growth, most of all on the nitrides, against 79 K for guessing their median. In 11 temperatures of decomposition, many only bounds and none on Cu or Ni, it was off by 264 K (51%; +264 K), or 135 K (26%; +84 K) with graphite, against 66 K. Those figures count as 650 °C the 2 that didn't grow below that, and the 7 that didn't decompose (1 with graphite)."], "members": [{"member": "Si2Cl6 and then H2", "note": "None up to 923 K in rev-vdW-DF2, optB88-vdW and RPBE. The cycles already deposit from 423 K in rev-vdW-DF2 (solid Si3N4), 473 K in r²SCAN+rVV10 (solid Si3N4) and 448 K in optB88-vdW (solid Si3N4), and only the favouring of that solid keeps this from counting. How much of it would form wasn't calculated. At 300 °C in r²SCAN+rVV10 the deposit's ratio of Si to Co is over an eighth off 1, so some or all of it is another silicide or the metal, though it counts as CoSi. Any metal from the precursor by itself grows at this compound face's rates, though it would soon cover the face, so such growth may be false. As the precursor lands, a ligand already lets go of much of its hold on the metal, so its binding includes that, and its first barriers aren't those of the whole molecule. Whether a search finds such a form is partly chance, and can make similar precursors' binding differ by over 2 eV. The precursor's carbon has no sink in the model's main runs, so any that stays shuts the face, and limits the growth by assumption. A lack of deposition by the precursor alone, or a window's upper end, is therefore no sign that it's stable. In the other limit, if its carbon can also become graphite with no barrier, which may be too easy, the precursor alone first goes on depositing at 100 °C in rev-vdW-DF2. Only bare C atoms and chains become graphite, so any other fragments can jam the face, and delay that by over 100 K. Each functional takes free Co(iPr-amd)2 at its own lowest spin, with 1 unpaired electron in rev-vdW-DF2, but 3 in r²SCAN+rVV10 and 3 in RPBE. On the face they all began from rev-vdW-DF2's spin, so one that favours another may bind it too weakly, by up to several tenths of an eV. Growth counts as self-limited at 150 to 400 °C in rev-vdW-DF2, though it's unlimited at a lower temperature. Only thresholds tell the two apart, so it may still rise in step with the dose. ", "r²SCAN+rVV10": 573.0}, {"member": "Si2H6", "note": "None up to 923 K in rev-vdW-DF2, r²SCAN+rVV10, optB88-vdW and RPBE. Any metal from the precursor by itself grows at this compound face's rates, though it would soon cover the face, so such growth may be false. As the precursor lands, a ligand already lets go of much of its hold on the metal, so its binding includes that, and its first barriers aren't those of the whole molecule. Whether a search finds such a form is partly chance, and can make similar precursors' binding differ by over 2 eV. The precursor's carbon has no sink in the model's main runs, so any that stays shuts the face, and limits the growth by assumption. A lack of deposition by the precursor alone, or a window's upper end, is therefore no sign that it's stable. In the other limit, if its carbon can also become graphite with no barrier, which may be too easy, the precursor alone first goes on depositing at 100 °C in rev-vdW-DF2. Only bare C atoms and chains become graphite, so any other fragments can jam the face, and delay that by over 100 K. Each functional takes free Co(iPr-amd)2 at its own lowest spin, with 1 unpaired electron in rev-vdW-DF2, but 3 in r²SCAN+rVV10 and 3 in RPBE. On the face they all began from rev-vdW-DF2's spin, so one that favours another may bind it too weakly, by up to several tenths of an eV."}, {"member": "Si3H8", "note": "None up to 923 K in rev-vdW-DF2, r²SCAN+rVV10, optB88-vdW and RPBE. Any metal from the precursor by itself grows at this compound face's rates, though it would soon cover the face, so such growth may be false. As the precursor lands, a ligand already lets go of much of its hold on the metal, so its binding includes that, and its first barriers aren't those of the whole molecule. Whether a search finds such a form is partly chance, and can make similar precursors' binding differ by over 2 eV. The precursor's carbon has no sink in the model's main runs, so any that stays shuts the face, and limits the growth by assumption. A lack of deposition by the precursor alone, or a window's upper end, is therefore no sign that it's stable. In the other limit, if its carbon can also become graphite with no barrier, which may be too easy, the precursor alone first goes on depositing at 100 °C in rev-vdW-DF2. Only bare C atoms and chains become graphite, so any other fragments can jam the face, and delay that by over 100 K. Each functional takes free Co(iPr-amd)2 at its own lowest spin, with 1 unpaired electron in rev-vdW-DF2, but 3 in r²SCAN+rVV10 and 3 in RPBE. On the face they all began from rev-vdW-DF2's spin, so one that favours another may bind it too weakly, by up to several tenths of an eV."}, {"member": "SiCl4 and then H2", "note": "None up to 923 K in rev-vdW-DF2, optB88-vdW and RPBE. The cycles already deposit from 423 K in rev-vdW-DF2 (solid Si3N4) and 448 K in optB88-vdW (solid Si3N4), and only the favouring of that solid keeps this from counting. How much of it would form wasn't calculated. At 325 °C in r²SCAN+rVV10 the deposit's ratio of Si to Co is over an eighth off 1, so some or all of it is another silicide or the metal, though it counts as CoSi. Any metal from the precursor by itself grows at this compound face's rates, though it would soon cover the face, so such growth may be false. As the precursor lands, a ligand already lets go of much of its hold on the metal, so its binding includes that, and its first barriers aren't those of the whole molecule. Whether a search finds such a form is partly chance, and can make similar precursors' binding differ by over 2 eV. The precursor's carbon has no sink in the model's main runs, so any that stays shuts the face, and limits the growth by assumption. A lack of deposition by the precursor alone, or a window's upper end, is therefore no sign that it's stable. In the other limit, if its carbon can also become graphite with no barrier, which may be too easy, the precursor alone first goes on depositing at 100 °C in rev-vdW-DF2. Only bare C atoms and chains become graphite, so any other fragments can jam the face, and delay that by over 100 K. Each functional takes free Co(iPr-amd)2 at its own lowest spin, with 1 unpaired electron in rev-vdW-DF2, but 3 in r²SCAN+rVV10 and 3 in RPBE. On the face they all began from rev-vdW-DF2's spin, so one that favours another may bind it too weakly, by up to several tenths of an eV. Growth counts as self-limited at 150 to 400 °C in rev-vdW-DF2, though it's unlimited at a lower temperature. Only thresholds tell the two apart, so it may still rise in step with the dose. ", "r²SCAN+rVV10": 598.0}, {"member": "SiH2Cl2", "note": "None up to 923 K in rev-vdW-DF2, r²SCAN+rVV10, optB88-vdW and RPBE. Any metal from the precursor by itself grows at this compound face's rates, though it would soon cover the face, so such growth may be false. As the precursor lands, a ligand already lets go of much of its hold on the metal, so its binding includes that, and its first barriers aren't those of the whole molecule. Whether a search finds such a form is partly chance, and can make similar precursors' binding differ by over 2 eV. The precursor's carbon has no sink in the model's main runs, so any that stays shuts the face, and limits the growth by assumption. A lack of deposition by the precursor alone, or a window's upper end, is therefore no sign that it's stable. In the other limit, if its carbon can also become graphite with no barrier, which may be too easy, the precursor alone first goes on depositing at 100 °C in rev-vdW-DF2. Only bare C atoms and chains become graphite, so any other fragments can jam the face, and delay that by over 100 K. Each functional takes free Co(iPr-amd)2 at its own lowest spin, with 1 unpaired electron in rev-vdW-DF2, but 3 in r²SCAN+rVV10 and 3 in RPBE. On the face they all began from rev-vdW-DF2's spin, so one that favours another may bind it too weakly, by up to several tenths of an eV."}, {"member": "SiH2I2", "note": "None up to 923 K in rev-vdW-DF2, r²SCAN+rVV10, optB88-vdW and RPBE. Any metal from the precursor by itself grows at this compound face's rates, though it would soon cover the face, so such growth may be false. As the precursor lands, a ligand already lets go of much of its hold on the metal, so its binding includes that, and its first barriers aren't those of the whole molecule. Whether a search finds such a form is partly chance, and can make similar precursors' binding differ by over 2 eV. The precursor's carbon has no sink in the model's main runs, so any that stays shuts the face, and limits the growth by assumption. A lack of deposition by the precursor alone, or a window's upper end, is therefore no sign that it's stable. In the other limit, if its carbon can also become graphite with no barrier, which may be too easy, the precursor alone first goes on depositing at 100 °C in rev-vdW-DF2. Only bare C atoms and chains become graphite, so any other fragments can jam the face, and delay that by over 100 K. Each functional takes free Co(iPr-amd)2 at its own lowest spin, with 1 unpaired electron in rev-vdW-DF2, but 3 in r²SCAN+rVV10 and 3 in RPBE. On the face they all began from rev-vdW-DF2's spin, so one that favours another may bind it too weakly, by up to several tenths of an eV. Growth counts as self-limited at 475 to 650 °C in r²SCAN+rVV10, though it's unlimited at a lower temperature. Only thresholds tell the two apart, so it may still rise in step with the dose. "}, {"member": "SiH3CH3", "note": "None up to 923 K in rev-vdW-DF2, r²SCAN+rVV10, optB88-vdW and RPBE. Any metal from the precursor by itself grows at this compound face's rates, though it would soon cover the face, so such growth may be false. As the precursor lands, a ligand already lets go of much of its hold on the metal, so its binding includes that, and its first barriers aren't those of the whole molecule. Whether a search finds such a form is partly chance, and can make similar precursors' binding differ by over 2 eV. The precursor's carbon has no sink in the model's main runs, so any that stays shuts the face, and limits the growth by assumption. A lack of deposition by the precursor alone, or a window's upper end, is therefore no sign that it's stable. In the other limit, if its carbon can also become graphite with no barrier, which may be too easy, the precursor alone first goes on depositing at 100 °C in rev-vdW-DF2. Only bare C atoms and chains become graphite, so any other fragments can jam the face, and delay that by over 100 K. Each functional takes free Co(iPr-amd)2 at its own lowest spin, with 1 unpaired electron in rev-vdW-DF2, but 3 in r²SCAN+rVV10 and 3 in RPBE. On the face they all began from rev-vdW-DF2's spin, so one that favours another may bind it too weakly, by up to several tenths of an eV."}, {"member": "SiH3Cl", "note": "None up to 923 K in rev-vdW-DF2, r²SCAN+rVV10, optB88-vdW and RPBE. Any metal from the precursor by itself grows at this compound face's rates, though it would soon cover the face, so such growth may be false. As the precursor lands, a ligand already lets go of much of its hold on the metal, so its binding includes that, and its first barriers aren't those of the whole molecule. Whether a search finds such a form is partly chance, and can make similar precursors' binding differ by over 2 eV. The precursor's carbon has no sink in the model's main runs, so any that stays shuts the face, and limits the growth by assumption. A lack of deposition by the precursor alone, or a window's upper end, is therefore no sign that it's stable. In the other limit, if its carbon can also become graphite with no barrier, which may be too easy, the precursor alone first goes on depositing at 100 °C in rev-vdW-DF2. Only bare C atoms and chains become graphite, so any other fragments can jam the face, and delay that by over 100 K. Each functional takes free Co(iPr-amd)2 at its own lowest spin, with 1 unpaired electron in rev-vdW-DF2, but 3 in r²SCAN+rVV10 and 3 in RPBE. On the face they all began from rev-vdW-DF2's spin, so one that favours another may bind it too weakly, by up to several tenths of an eV."}, {"member": "SiH3N(CH3)2", "note": "None up to 923 K in rev-vdW-DF2, r²SCAN+rVV10, optB88-vdW and RPBE. Any metal from the precursor by itself grows at this compound face's rates, though it would soon cover the face, so such growth may be false. As the precursor lands, a ligand already lets go of much of its hold on the metal, so its binding includes that, and its first barriers aren't those of the whole molecule. Whether a search finds such a form is partly chance, and can make similar precursors' binding differ by over 2 eV. The precursor's carbon has no sink in the model's main runs, so any that stays shuts the face, and limits the growth by assumption. A lack of deposition by the precursor alone, or a window's upper end, is therefore no sign that it's stable. In the other limit, if its carbon can also become graphite with no barrier, which may be too easy, the precursor alone first goes on depositing at 100 °C in rev-vdW-DF2. Only bare C atoms and chains become graphite, so any other fragments can jam the face, and delay that by over 100 K. Each functional takes free Co(iPr-amd)2 at its own lowest spin, with 1 unpaired electron in rev-vdW-DF2, but 3 in r²SCAN+rVV10 and 3 in RPBE. On the face they all began from rev-vdW-DF2's spin, so one that favours another may bind it too weakly, by up to several tenths of an eV."}, {"member": "SiH4", "note": "None up to 923 K in rev-vdW-DF2, r²SCAN+rVV10, optB88-vdW and RPBE. Any metal from the precursor by itself grows at this compound face's rates, though it would soon cover the face, so such growth may be false. As the precursor lands, a ligand already lets go of much of its hold on the metal, so its binding includes that, and its first barriers aren't those of the whole molecule. Whether a search finds such a form is partly chance, and can make similar precursors' binding differ by over 2 eV. The precursor's carbon has no sink in the model's main runs, so any that stays shuts the face, and limits the growth by assumption. A lack of deposition by the precursor alone, or a window's upper end, is therefore no sign that it's stable. In the other limit, if its carbon can also become graphite with no barrier, which may be too easy, the precursor alone first goes on depositing at 100 °C in rev-vdW-DF2. Only bare C atoms and chains become graphite, so any other fragments can jam the face, and delay that by over 100 K. Each functional takes free Co(iPr-amd)2 at its own lowest spin, with 1 unpaired electron in rev-vdW-DF2, but 3 in r²SCAN+rVV10 and 3 in RPBE. On the face they all began from rev-vdW-DF2's spin, so one that favours another may bind it too weakly, by up to several tenths of an eV."}, {"member": "SiH4 and then H2", "note": "None up to 923 K in rev-vdW-DF2, r²SCAN+rVV10, optB88-vdW and RPBE. Any metal from the precursor by itself grows at this compound face's rates, though it would soon cover the face, so such growth may be false. As the precursor lands, a ligand already lets go of much of its hold on the metal, so its binding includes that, and its first barriers aren't those of the whole molecule. Whether a search finds such a form is partly chance, and can make similar precursors' binding differ by over 2 eV. The precursor's carbon has no sink in the model's main runs, so any that stays shuts the face, and limits the growth by assumption. A lack of deposition by the precursor alone, or a window's upper end, is therefore no sign that it's stable. In the other limit, if its carbon can also become graphite with no barrier, which may be too easy, the precursor alone first goes on depositing at 100 °C in rev-vdW-DF2. Only bare C atoms and chains become graphite, so any other fragments can jam the face, and delay that by over 100 K. Each functional takes free Co(iPr-amd)2 at its own lowest spin, with 1 unpaired electron in rev-vdW-DF2, but 3 in r²SCAN+rVV10 and 3 in RPBE. On the face they all began from rev-vdW-DF2's spin, so one that favours another may bind it too weakly, by up to several tenths of an eV. Growth counts as self-limited at 175 to 400 °C in rev-vdW-DF2, though it's unlimited at a lower temperature. Only thresholds tell the two apart, so it may still rise in step with the dose. "}, {"member": "SiHCl3 and then H2", "note": "None up to 923 K in optB88-vdW and RPBE. With shared crowding, none. The cycles already deposit from 448 K in rev-vdW-DF2 (solid Si3N4), 498 K in r²SCAN+rVV10 (solid Si3N4) and 448 K in optB88-vdW (solid Si3N4), and only the favouring of that solid keeps this from counting. How much of it would form wasn't calculated. At 325 °C rev-vdW-DF2 favours solid Si3N4 after Co(iPr-amd)2, by 0.85 eV an atom; and C after SiHCl3, by 0.90 eV an atom. The model keeps such atoms on top, for another dose to remove, so a real film may be less pure, or that solid. Any metal from the precursor by itself grows at this compound face's rates, though it would soon cover the face, so such growth may be false. As the precursor lands, a ligand already lets go of much of its hold on the metal, so its binding includes that, and its first barriers aren't those of the whole molecule. Whether a search finds such a form is partly chance, and can make similar precursors' binding differ by over 2 eV. The precursor's carbon has no sink in the model's main runs, so any that stays shuts the face, and limits the growth by assumption. A lack of deposition by the precursor alone, or a window's upper end, is therefore no sign that it's stable. In the other limit, if its carbon can also become graphite with no barrier, which may be too easy, the precursor alone first goes on depositing at 100 °C in rev-vdW-DF2. Only bare C atoms and chains become graphite, so any other fragments can jam the face, and delay that by over 100 K. Each functional takes free Co(iPr-amd)2 at its own lowest spin, with 1 unpaired electron in rev-vdW-DF2, but 3 in r²SCAN+rVV10 and 3 in RPBE. On the face they all began from rev-vdW-DF2's spin, so one that favours another may bind it too weakly, by up to several tenths of an eV. Growth counts as self-limited at 175 to 375 °C in rev-vdW-DF2, though it's unlimited at a lower temperature. Only thresholds tell the two apart, so it may still rise in step with the dose. Up to 400 °C the film is etched as CoCl2 in only some functionals (325 to 400 °C in RPBE), so that may be their error. At 325 °C that gas's vapour pressure is about 1e-1 Pa in rev-vdW-DF2, 1e-4 Pa in r²SCAN+rVV10, 1e-2 Pa in optB88-vdW and 1e9 Pa in RPBE. In rev-vdW-DF2 at 125 °C a dose converts or removes nearly all of the main solid in the one layer within reach, so with a deeper reach it might go on.", "rev-vdW-DF2": 523.0, "r²SCAN+rVV10": 548.0}]}, {"quantity": "the width of the film's window of self-limited growth up to 400 °C, in K (25 for each temperature in it)", "methods_and_checks": ["Our own mean-field simulations of thermal ALD on one face of the film, every 25 °C from 50 to 650 °C, with rate constants from plane-wave DFT: rev-vdW-DF2's structures and vibrations, and each functional's single points. Doses are 10 Pa of the precursor for 2 s and 100 Pa of each co-reactant for 10 s. optB88-vdW is close kin to rev-vdW-DF2, and RPBE has no dispersion, which can give a molecule a false barrier to landing. The model has only the film's own surface and buries free carbon only where a quantity says so, so it can miss the decomposition that ends a real window. It assumes that by-products never return, so that an uphill cycle can run, that a dose of Si or B limits itself, and that just one layer of a compound film can react in a cycle, and mixes freely. It also assumes that H and a co-reactant's own species don't crowd the precursor's, though in DFT's layers they do. Many windows rest on that, so a note gives rev-vdW-DF2's value with shared crowding where it differs. Each cycle has its own list of steps, whose choice can change a carbon-bearing precursor's growth hundreds of times, and decide whether there is any. A full layer can jam, since a step's products need their whole size in it, which can give a false lack of growth. Growth can be very sensitive to those sizes: making one residue 7% smaller cut one cycle's a hundredfold, and giving fragments that differ only in H their own sizes, in place of one, moved some onsets by over 200 K, in several functionals alike. Growth counts as the film's where it's near its composition, the precursor doesn't go on depositing with its residues, and no one foreign solid stays favoured, with over one atom a nm² of its foreign elements on the face, through all the doses (in unlimited growth, the precursor's) of the last cycle, or of most of the last ones where they swing. One usually is after some dose, so a real film may be impure. Growth doesn't count as self-limited where a longer dose of the precursor, or of a co-reactant with Al or Zn, was found to raise the deposit steeply, to several layers. All four functionals put every checked deposition from a halide, a carbonyl or RuO4 too far uphill, by about half of its enthalpy's mean size, so a lack of growth, or etching, may be false even where they agree. This model missed our pass mark against published processes (70% of each outcome right, and temperatures within 50 K, better than guessing their median and 75% in order). So did an earlier version, whose cases guided its changes. It ran at its own doses, on flat faces, and is fitted to no case, but wasn't built blind to any. Growth counted, self-limited or not, at any temperature that the paper tried, unless one foreign solid stayed favoured. The figures are rev-vdW-DF2's. Its new cases are too few for a pass. Of 6 processes that grew the metal, it grew it in 3, but all of those are just old cases with one more dose. In 6 that grew an oxide or a nitride, it grew no metal, but nothing else either. For 7 precursors, its temperatures of decomposition were a mean 219 K from the published ones (42% of the absolute temperature; +162 K with its sign), or 120 K (23%; +40 K) if their carbon can become graphite, against 85 K for guessing their median. Many of the published ones are only upper bounds, and one is disputed. On the old cases, which are no test of the changes, it grew the metal in 19 of the 24 that did (RPBE in 4, and rev-vdW-DF2 in 2 if every adsorbate crowds every other), and wrongly in 3 of the 11 that didn't. It was off by 78 K (16%; +58 K) in 18 lowest reported temperatures of growth, against 47 K for guessing, and by 267 K (50%; +255 K) in 8 of decomposition, or 126 K (24%; +37 K) with graphite, against 86 K. Temperatures outside 50 to 650 °C count as those ends, and without graphite 9 of the 15 precursors didn't decompose below 650 °C. Most of the processes that grew the metal burn the ligands of Ru, Rh or Ir, and none confirms the model's growth from a chloride, or of a silicide or an aluminide. The model also missed our pass mark on published processes for Co, Cu, Ni, Pt, W and four nitrides, with no silicide or aluminide among them. They were listed beforehand, but the model was then changed after runs on closely related cycles, and a few weren't calculated. In rev-vdW-DF2 it grew the metal in 13 of 15 that did (7 if every adsorbate crowds every other, and 4 in RPBE), though two of those were only a Cu precursor's own decomposition. The count stayed at 13 until more of nitrogen's steps were added, which made it 14, but that came after these results had been seen, so the gain is no test. It grew the metal in just 2 of 12 more that had been set aside as poorer tests. It grew a conducting nitride in 2 of 10 that did, and only from 450 °C. Of 28 that gave an oxide, another nitride or nothing, it wrongly grew the conductor in 11 (4 with that crowding), and nothing in 14. With O₂ or O₃ as the only co-reactant, all 12 processes of Co, Cu, Ni and W really gave oxides, but it gave the metal in 7. It was off by a mean 122 K (23% of the absolute temperature; +89 K with its sign) in 11 lowest reported temperatures of growth, most of all on the nitrides, against 79 K for guessing their median. In 11 temperatures of decomposition, many only bounds and none on Cu or Ni, it was off by 264 K (51%; +264 K), or 135 K (26%; +84 K) with graphite, against 66 K. Those figures count as 650 °C the 2 that didn't grow below that, and the 7 that didn't decompose (1 with graphite)."], "members": [{"member": "Si2Cl6 and then H2", "note": "At 300 °C in r²SCAN+rVV10 the deposit's ratio of Si to Co is over an eighth off 1, so some or all of it is another silicide or the metal, though it counts as CoSi. Any metal from the precursor by itself grows at this compound face's rates, though it would soon cover the face, so such growth may be false. As the precursor lands, a ligand already lets go of much of its hold on the metal, so its binding includes that, and its first barriers aren't those of the whole molecule. Whether a search finds such a form is partly chance, and can make similar precursors' binding differ by over 2 eV. The precursor's carbon has no sink in the model's main runs, so any that stays shuts the face, and limits the growth by assumption. A lack of deposition by the precursor alone, or a window's upper end, is therefore no sign that it's stable. In the other limit, if its carbon can also become graphite with no barrier, which may be too easy, the precursor alone first goes on depositing at 100 °C in rev-vdW-DF2. Only bare C atoms and chains become graphite, so any other fragments can jam the face, and delay that by over 100 K. Each functional takes free Co(iPr-amd)2 at its own lowest spin, with 1 unpaired electron in rev-vdW-DF2, but 3 in r²SCAN+rVV10 and 3 in RPBE. On the face they all began from rev-vdW-DF2's spin, so one that favours another may bind it too weakly, by up to several tenths of an eV. Growth counts as self-limited at 150 to 400 °C in rev-vdW-DF2, though it's unlimited at a lower temperature. Only thresholds tell the two apart, so it may still rise in step with the dose. ", "rev-vdW-DF2": 0.0, "r²SCAN+rVV10": 125.0, "optB88-vdW": 0.0, "RPBE": 0.0}, {"member": "Si2H6", "note": "Any metal from the precursor by itself grows at this compound face's rates, though it would soon cover the face, so such growth may be false. As the precursor lands, a ligand already lets go of much of its hold on the metal, so its binding includes that, and its first barriers aren't those of the whole molecule. Whether a search finds such a form is partly chance, and can make similar precursors' binding differ by over 2 eV. The precursor's carbon has no sink in the model's main runs, so any that stays shuts the face, and limits the growth by assumption. A lack of deposition by the precursor alone, or a window's upper end, is therefore no sign that it's stable. In the other limit, if its carbon can also become graphite with no barrier, which may be too easy, the precursor alone first goes on depositing at 100 °C in rev-vdW-DF2. Only bare C atoms and chains become graphite, so any other fragments can jam the face, and delay that by over 100 K. Each functional takes free Co(iPr-amd)2 at its own lowest spin, with 1 unpaired electron in rev-vdW-DF2, but 3 in r²SCAN+rVV10 and 3 in RPBE. On the face they all began from rev-vdW-DF2's spin, so one that favours another may bind it too weakly, by up to several tenths of an eV.", "rev-vdW-DF2": 0.0, "r²SCAN+rVV10": 0.0, "optB88-vdW": 0.0, "RPBE": 0.0}, {"member": "Si3H8", "note": "Any metal from the precursor by itself grows at this compound face's rates, though it would soon cover the face, so such growth may be false. As the precursor lands, a ligand already lets go of much of its hold on the metal, so its binding includes that, and its first barriers aren't those of the whole molecule. Whether a search finds such a form is partly chance, and can make similar precursors' binding differ by over 2 eV. The precursor's carbon has no sink in the model's main runs, so any that stays shuts the face, and limits the growth by assumption. A lack of deposition by the precursor alone, or a window's upper end, is therefore no sign that it's stable. In the other limit, if its carbon can also become graphite with no barrier, which may be too easy, the precursor alone first goes on depositing at 100 °C in rev-vdW-DF2. Only bare C atoms and chains become graphite, so any other fragments can jam the face, and delay that by over 100 K. Each functional takes free Co(iPr-amd)2 at its own lowest spin, with 1 unpaired electron in rev-vdW-DF2, but 3 in r²SCAN+rVV10 and 3 in RPBE. On the face they all began from rev-vdW-DF2's spin, so one that favours another may bind it too weakly, by up to several tenths of an eV.", "rev-vdW-DF2": 0.0, "r²SCAN+rVV10": 0.0, "optB88-vdW": 0.0, "RPBE": 0.0}, {"member": "SiCl4 and then H2", "note": "At 325 °C in r²SCAN+rVV10 the deposit's ratio of Si to Co is over an eighth off 1, so some or all of it is another silicide or the metal, though it counts as CoSi. Any metal from the precursor by itself grows at this compound face's rates, though it would soon cover the face, so such growth may be false. As the precursor lands, a ligand already lets go of much of its hold on the metal, so its binding includes that, and its first barriers aren't those of the whole molecule. Whether a search finds such a form is partly chance, and can make similar precursors' binding differ by over 2 eV. The precursor's carbon has no sink in the model's main runs, so any that stays shuts the face, and limits the growth by assumption. A lack of deposition by the precursor alone, or a window's upper end, is therefore no sign that it's stable. In the other limit, if its carbon can also become graphite with no barrier, which may be too easy, the precursor alone first goes on depositing at 100 °C in rev-vdW-DF2. Only bare C atoms and chains become graphite, so any other fragments can jam the face, and delay that by over 100 K. Each functional takes free Co(iPr-amd)2 at its own lowest spin, with 1 unpaired electron in rev-vdW-DF2, but 3 in r²SCAN+rVV10 and 3 in RPBE. On the face they all began from rev-vdW-DF2's spin, so one that favours another may bind it too weakly, by up to several tenths of an eV. Growth counts as self-limited at 150 to 400 °C in rev-vdW-DF2, though it's unlimited at a lower temperature. Only thresholds tell the two apart, so it may still rise in step with the dose. ", "rev-vdW-DF2": 0.0, "r²SCAN+rVV10": 100.0, "optB88-vdW": 0.0, "RPBE": 0.0}, {"member": "SiH2Cl2", "note": "Any metal from the precursor by itself grows at this compound face's rates, though it would soon cover the face, so such growth may be false. As the precursor lands, a ligand already lets go of much of its hold on the metal, so its binding includes that, and its first barriers aren't those of the whole molecule. Whether a search finds such a form is partly chance, and can make similar precursors' binding differ by over 2 eV. The precursor's carbon has no sink in the model's main runs, so any that stays shuts the face, and limits the growth by assumption. A lack of deposition by the precursor alone, or a window's upper end, is therefore no sign that it's stable. In the other limit, if its carbon can also become graphite with no barrier, which may be too easy, the precursor alone first goes on depositing at 100 °C in rev-vdW-DF2. Only bare C atoms and chains become graphite, so any other fragments can jam the face, and delay that by over 100 K. Each functional takes free Co(iPr-amd)2 at its own lowest spin, with 1 unpaired electron in rev-vdW-DF2, but 3 in r²SCAN+rVV10 and 3 in RPBE. On the face they all began from rev-vdW-DF2's spin, so one that favours another may bind it too weakly, by up to several tenths of an eV.", "rev-vdW-DF2": 0.0, "r²SCAN+rVV10": 0.0, "optB88-vdW": 0.0, "RPBE": 0.0}, {"member": "SiH2I2", "note": "Any metal from the precursor by itself grows at this compound face's rates, though it would soon cover the face, so such growth may be false. As the precursor lands, a ligand already lets go of much of its hold on the metal, so its binding includes that, and its first barriers aren't those of the whole molecule. Whether a search finds such a form is partly chance, and can make similar precursors' binding differ by over 2 eV. The precursor's carbon has no sink in the model's main runs, so any that stays shuts the face, and limits the growth by assumption. A lack of deposition by the precursor alone, or a window's upper end, is therefore no sign that it's stable. In the other limit, if its carbon can also become graphite with no barrier, which may be too easy, the precursor alone first goes on depositing at 100 °C in rev-vdW-DF2. Only bare C atoms and chains become graphite, so any other fragments can jam the face, and delay that by over 100 K. Each functional takes free Co(iPr-amd)2 at its own lowest spin, with 1 unpaired electron in rev-vdW-DF2, but 3 in r²SCAN+rVV10 and 3 in RPBE. On the face they all began from rev-vdW-DF2's spin, so one that favours another may bind it too weakly, by up to several tenths of an eV. Growth counts as self-limited at 475 to 650 °C in r²SCAN+rVV10, though it's unlimited at a lower temperature. Only thresholds tell the two apart, so it may still rise in step with the dose. ", "rev-vdW-DF2": 0.0, "r²SCAN+rVV10": 0.0, "optB88-vdW": 0.0, "RPBE": 0.0}, {"member": "SiH3CH3", "note": "Any metal from the precursor by itself grows at this compound face's rates, though it would soon cover the face, so such growth may be false. As the precursor lands, a ligand already lets go of much of its hold on the metal, so its binding includes that, and its first barriers aren't those of the whole molecule. Whether a search finds such a form is partly chance, and can make similar precursors' binding differ by over 2 eV. The precursor's carbon has no sink in the model's main runs, so any that stays shuts the face, and limits the growth by assumption. A lack of deposition by the precursor alone, or a window's upper end, is therefore no sign that it's stable. In the other limit, if its carbon can also become graphite with no barrier, which may be too easy, the precursor alone first goes on depositing at 100 °C in rev-vdW-DF2. Only bare C atoms and chains become graphite, so any other fragments can jam the face, and delay that by over 100 K. Each functional takes free Co(iPr-amd)2 at its own lowest spin, with 1 unpaired electron in rev-vdW-DF2, but 3 in r²SCAN+rVV10 and 3 in RPBE. On the face they all began from rev-vdW-DF2's spin, so one that favours another may bind it too weakly, by up to several tenths of an eV.", "rev-vdW-DF2": 0.0, "r²SCAN+rVV10": 0.0, "optB88-vdW": 0.0, "RPBE": 0.0}, {"member": "SiH3Cl", "note": "Any metal from the precursor by itself grows at this compound face's rates, though it would soon cover the face, so such growth may be false. As the precursor lands, a ligand already lets go of much of its hold on the metal, so its binding includes that, and its first barriers aren't those of the whole molecule. Whether a search finds such a form is partly chance, and can make similar precursors' binding differ by over 2 eV. The precursor's carbon has no sink in the model's main runs, so any that stays shuts the face, and limits the growth by assumption. A lack of deposition by the precursor alone, or a window's upper end, is therefore no sign that it's stable. In the other limit, if its carbon can also become graphite with no barrier, which may be too easy, the precursor alone first goes on depositing at 100 °C in rev-vdW-DF2. Only bare C atoms and chains become graphite, so any other fragments can jam the face, and delay that by over 100 K. Each functional takes free Co(iPr-amd)2 at its own lowest spin, with 1 unpaired electron in rev-vdW-DF2, but 3 in r²SCAN+rVV10 and 3 in RPBE. On the face they all began from rev-vdW-DF2's spin, so one that favours another may bind it too weakly, by up to several tenths of an eV.", "rev-vdW-DF2": 0.0, "r²SCAN+rVV10": 0.0, "optB88-vdW": 0.0, "RPBE": 0.0}, {"member": "SiH3N(CH3)2", "note": "Any metal from the precursor by itself grows at this compound face's rates, though it would soon cover the face, so such growth may be false. As the precursor lands, a ligand already lets go of much of its hold on the metal, so its binding includes that, and its first barriers aren't those of the whole molecule. Whether a search finds such a form is partly chance, and can make similar precursors' binding differ by over 2 eV. The precursor's carbon has no sink in the model's main runs, so any that stays shuts the face, and limits the growth by assumption. A lack of deposition by the precursor alone, or a window's upper end, is therefore no sign that it's stable. In the other limit, if its carbon can also become graphite with no barrier, which may be too easy, the precursor alone first goes on depositing at 100 °C in rev-vdW-DF2. Only bare C atoms and chains become graphite, so any other fragments can jam the face, and delay that by over 100 K. Each functional takes free Co(iPr-amd)2 at its own lowest spin, with 1 unpaired electron in rev-vdW-DF2, but 3 in r²SCAN+rVV10 and 3 in RPBE. On the face they all began from rev-vdW-DF2's spin, so one that favours another may bind it too weakly, by up to several tenths of an eV.", "rev-vdW-DF2": 0.0, "r²SCAN+rVV10": 0.0, "optB88-vdW": 0.0, "RPBE": 0.0}, {"member": "SiH4", "note": "Any metal from the precursor by itself grows at this compound face's rates, though it would soon cover the face, so such growth may be false. As the precursor lands, a ligand already lets go of much of its hold on the metal, so its binding includes that, and its first barriers aren't those of the whole molecule. Whether a search finds such a form is partly chance, and can make similar precursors' binding differ by over 2 eV. The precursor's carbon has no sink in the model's main runs, so any that stays shuts the face, and limits the growth by assumption. A lack of deposition by the precursor alone, or a window's upper end, is therefore no sign that it's stable. In the other limit, if its carbon can also become graphite with no barrier, which may be too easy, the precursor alone first goes on depositing at 100 °C in rev-vdW-DF2. Only bare C atoms and chains become graphite, so any other fragments can jam the face, and delay that by over 100 K. Each functional takes free Co(iPr-amd)2 at its own lowest spin, with 1 unpaired electron in rev-vdW-DF2, but 3 in r²SCAN+rVV10 and 3 in RPBE. On the face they all began from rev-vdW-DF2's spin, so one that favours another may bind it too weakly, by up to several tenths of an eV.", "rev-vdW-DF2": 0.0, "r²SCAN+rVV10": 0.0, "optB88-vdW": 0.0, "RPBE": 0.0}, {"member": "SiH4 and then H2", "note": "Any metal from the precursor by itself grows at this compound face's rates, though it would soon cover the face, so such growth may be false. As the precursor lands, a ligand already lets go of much of its hold on the metal, so its binding includes that, and its first barriers aren't those of the whole molecule. Whether a search finds such a form is partly chance, and can make similar precursors' binding differ by over 2 eV. The precursor's carbon has no sink in the model's main runs, so any that stays shuts the face, and limits the growth by assumption. A lack of deposition by the precursor alone, or a window's upper end, is therefore no sign that it's stable. In the other limit, if its carbon can also become graphite with no barrier, which may be too easy, the precursor alone first goes on depositing at 100 °C in rev-vdW-DF2. Only bare C atoms and chains become graphite, so any other fragments can jam the face, and delay that by over 100 K. Each functional takes free Co(iPr-amd)2 at its own lowest spin, with 1 unpaired electron in rev-vdW-DF2, but 3 in r²SCAN+rVV10 and 3 in RPBE. On the face they all began from rev-vdW-DF2's spin, so one that favours another may bind it too weakly, by up to several tenths of an eV. Growth counts as self-limited at 175 to 400 °C in rev-vdW-DF2, though it's unlimited at a lower temperature. Only thresholds tell the two apart, so it may still rise in step with the dose. ", "rev-vdW-DF2": 0.0, "r²SCAN+rVV10": 0.0, "optB88-vdW": 0.0, "RPBE": 0.0}, {"member": "SiHCl3 and then H2", "note": "With shared crowding, 0 K. The precursor's own deposition leaves 75 K of rev-vdW-DF2's window if its carbon can also become graphite with no barrier. At 325 °C rev-vdW-DF2 favours solid Si3N4 after Co(iPr-amd)2, by 0.85 eV an atom; and C after SiHCl3, by 0.90 eV an atom. The model keeps such atoms on top, for another dose to remove, so a real film may be less pure, or that solid. Any metal from the precursor by itself grows at this compound face's rates, though it would soon cover the face, so such growth may be false. As the precursor lands, a ligand already lets go of much of its hold on the metal, so its binding includes that, and its first barriers aren't those of the whole molecule. Whether a search finds such a form is partly chance, and can make similar precursors' binding differ by over 2 eV. The precursor's carbon has no sink in the model's main runs, so any that stays shuts the face, and limits the growth by assumption. A lack of deposition by the precursor alone, or a window's upper end, is therefore no sign that it's stable. In the other limit, if its carbon can also become graphite with no barrier, which may be too easy, the precursor alone first goes on depositing at 100 °C in rev-vdW-DF2. Only bare C atoms and chains become graphite, so any other fragments can jam the face, and delay that by over 100 K. Each functional takes free Co(iPr-amd)2 at its own lowest spin, with 1 unpaired electron in rev-vdW-DF2, but 3 in r²SCAN+rVV10 and 3 in RPBE. On the face they all began from rev-vdW-DF2's spin, so one that favours another may bind it too weakly, by up to several tenths of an eV. Growth counts as self-limited at 175 to 375 °C in rev-vdW-DF2, though it's unlimited at a lower temperature. Only thresholds tell the two apart, so it may still rise in step with the dose. Up to 400 °C the film is etched as CoCl2 in only some functionals (325 to 400 °C in RPBE), so that may be their error. At 325 °C that gas's vapour pressure is about 1e-1 Pa in rev-vdW-DF2, 1e-4 Pa in r²SCAN+rVV10, 1e-2 Pa in optB88-vdW and 1e9 Pa in RPBE. In rev-vdW-DF2 at 125 °C a dose converts or removes nearly all of the main solid in the one layer within reach, so with a deeper reach it might go on.", "rev-vdW-DF2": 150.0, "r²SCAN+rVV10": 150.0, "optB88-vdW": 0.0, "RPBE": 0.0}], "agreement": {"margin": 25.0, "all methods but RPBE": {"on_each_member's_sign": {"agree": 0, "disagree": 0, "too_close_to_tell": 12}, "on_each_pair's_order": {"agree": 0, "disagree": 0, "too_close_to_tell": 66}}, "all methods": {"on_each_member's_sign": {"agree": 0, "disagree": 0, "too_close_to_tell": 12}, "on_each_pair's_order": {"agree": 0, "disagree": 0, "too_close_to_tell": 66}}, "r²SCAN+rVV10 against rev-vdW-DF2": {"on_each_member's_sign": {"agree": 1, "disagree": 0, "too_close_to_tell": 11}, "on_each_pair's_order": {"agree": 10, "disagree": 0, "too_close_to_tell": 56}, "mean_difference": 18.8, "mean_absolute_difference_as_percent_of_the_mean_size": null, "mean_absolute_difference_in_changes_between_members_as_percent_of_their_mean_size": null}, "optB88-vdW against rev-vdW-DF2": {"on_each_member's_sign": {"agree": 0, "disagree": 0, "too_close_to_tell": 12}, "on_each_pair's_order": {"agree": 0, "disagree": 0, "too_close_to_tell": 66}, "mean_difference": -12.5, "mean_absolute_difference_as_percent_of_the_mean_size": null, "mean_absolute_difference_in_changes_between_members_as_percent_of_their_mean_size": null}, "RPBE against rev-vdW-DF2": {"on_each_member's_sign": {"agree": 0, "disagree": 0, "too_close_to_tell": 12}, "on_each_pair's_order": {"agree": 0, "disagree": 0, "too_close_to_tell": 66}, "mean_difference": -12.5, "mean_absolute_difference_as_percent_of_the_mean_size": null, "mean_absolute_difference_in_changes_between_members_as_percent_of_their_mean_size": null}}}]}